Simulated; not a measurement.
{"formula": "Fr4HfTe4", "space_group": "I-42m", "property": "band gap", "method": {"name": "HSE06, without phonons or spin–orbit coupling, but for the values that name the coupling", "program": "dft", "known_error": "In our tests on 150 semiconductors to which it gave 1 to 4 eV, HSE06 missed the measured gap by 0.3 eV on average, and was up to about 1 eV too narrow in ionic ones."}, "notes": ["The change that spin–orbit coupling makes to the gap is from HSE06 made self-consistent with it.", "In our tests on 16 gaps under 4 eV, HSE06 with the coupling was 0.2 eV narrower than measured on average, and it can be 1 eV narrower in an ionic crystal.", "Coordinates of k are in the reciprocal axes of the conventional cell.", "The remaining notes are on the crystal's structure and ground state.", "Nearly all the compounds of Fr from which the hull is built are copies of like elements' compounds, so a missing competing phase is likelier than usual."], "values": {"band_gap_eV": 3.01, "gap_type": "indirect, but nearly direct", "valence_top_at": "zone-boundary point k = (0, 0, 1)", "conduction_bottom_at": "Γ", "least_direct_gap_eV": 3.02, "least_direct_gap_at": "zone-boundary point k = (0, 0, 1)", "band_gap_with_spin_orbit_eV": 2.78, "gap_type_with_spin_orbit": "direct, or nearly so", "least_direct_gap_with_spin_orbit_eV": 2.78}, "structure": {"cell": {"a": 7.772, "c": 15.485}, "sites": [["Fr", "8i", 0.1956, 0.1956, 0.3566], ["Hf", "2a", 0, 0, 0], ["Te", "8i", 0.2006, 0.2006, 0.1033]], "relaxed_in": "r²SCAN+rVV10", "starting_structure": "a guess, made by putting other elements into another crystal's structure, with its cell estimated from like compounds, by learned potentials and a fit to DFT's volumes"}, "ground_state": {"method": "r²SCAN+rVV10", "program": "dft", "energy_above_hull_meV_per_atom": 0, "band_gap_eV": 2.55, "band_gap_with_spin_orbit_eV": 2.33, "magnetic_order": "none"}, "run_times": {"this_property": ["HSE06 single point with band energies, 2 runs (9 atoms): 19 s (16 k-points, bands at 1 k-point) and 33 s (3×3×3 k-mesh, bands at 5 k-points) on 32 vCPUs (Intel Xeon).", "HSE06+SOC single point with band energies (9 atoms, 16 k-points, bands at 1 k-point): 13 min on 32 vCPUs (Intel Xeon).", "Together these used 7.6 vCPU-hours."]}}